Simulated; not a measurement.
{"material": "Pm-3m LaCd(100) on Fm-3m PbSe(100)", "family": "metals on semiconductors and insulators", "design": {"substrate": "PbSe", "film": "LaCd", "fit": 1}, "method": "One abrupt interface between two stoichiometric slabs in vacuum, at 0 K, with the film strained to the substrate. Indices are on the axes of each space group's standard setting. Each crystal was relaxed beforehand in r²SCAN+rVV10 in VASP. The learned potential PET-MAD ranked its faces and endings, and with D3 chose the arrangement, and but for magnetic metals and some other magnets set the film's thinning and inner displacements and each slab's far face, which DFT holds as they are. r²SCAN+rVV10 in our DFT code (PAW, 480 eV, dipole correction) relaxed up to 6 Å on each side of the interface, and the same atoms of each slab alone, for up to three pairs of endings. The values are those of the pair with the highest work of separation less the cost of its two cuts, which is the potential's. Band edges are those of the unstrained bulk crystals in HSE06, plus any spin–orbit shift, lined up by the atoms' potentials in each slab's middle, and followed to the interface along any field there. The spin–orbit shifts of PbSe are HSE06's own, on that build. They're how far the whole zone's edges move, against the mean potential, when the coupling is turned on.", "check_against_measurements": {"summary": "The barriers were compared with published measurements on 249 pairs, whatever face was measured and with a pair's two barriers related by its measured gap, and were 0.45 eV off for electrons and 0.53 for holes (root mean square), with the largest misses on wide gaps. Their differences between two substrates under one metal beat predicting none, though for electrons only narrowly without the gaps of over 5 eV, but those between two metals on one substrate didn't: they were 0.44 eV off against 0.38, though 70% of those measured at 0.2 eV or more had the right sign. The works were compared with those of 62 pairs, mostly from liquid drops on ceramics or glass and then raised by 28% (the median by which the solid metals' calculated surface energies exceed their liquids' measured surface tensions), and were 0.76 J/m² too high on average, most of all on nitrides, SiC and diamond, and their differences were worse than predicting none (1.04 against 0.54 J/m²). The dipole is unchecked. Where two metals' barriers were calculated to differ by 0.65 eV or more, the measured difference was typically a third of that, so a ranking of metals is the calculation's, and may not hold in real contacts. The 25 electron barriers that were calculated at 0.6 eV or less, with 1.5 eV or more for holes, were 0.5 eV too low on average. About a fifth of the library was added after this comparison: most of its magnets, ordered alloys and semimetals, every crystal of over 24 atoms, and those with Pr, Nd or a noble gas. Eleven electron barriers with those metals, seven of them Cr's, were then 0.77 eV off, or 0.43 without Cr on BN, which was 2.2 eV too low. Three more were stopped unfinished.", "properties": {"electron barrier": {"bar": "missed, with an error in a change of substrate of 0.63 eV, against a bar of 0.40 and 1.31 for predicting no change", "least_change_taken_as_resolved": "0.65 eV"}, "hole barrier": {"bar": "missed, with an error in a change of substrate of 0.80 eV, against a bar of 0.40 and 1.71 for predicting no change", "least_change_taken_as_resolved": "0.8 eV"}}, "failed": {"a barrier's change between two metals on one substrate": "an error of 0.44 eV, against a bar of 0.40 and 0.38 for predicting no change", "work of separation": "an error in a change of 1.04 J/m², against a bar of 0.45 and 0.54 for predicting no change"}}, "known_limit": "Against measurements of liquid metals on crystals with a gap, this method's works of separation did worse than predicting no change. They are those of ideal, clean faces, and can be many times the measured ones, above all on diamond, SiC and nitrides. Our DFT code often warns that a k-mesh, which is shifted off Γ, lacks the crystal's symmetry. For 107 bulk crystals with that warning, the HSE06 gaps were within 0.1 eV of VASP's. Its effect on the slabs is untested.", "warnings": ["Nothing tests how far the two crystals would react in time, or whether this interface could be grown. Other faces, endings or oxygen contents can give very different values."], "caution": "Some of these results are doubtful; see the notes after them.", "substrate": {"formula": "PbSe", "space_group": "Fm-3m", "lattice_lengths_A": [6.145, 6.145, 6.145], "face": "(100)", "cells_in_the_ending": 1, "outer_planes_before_relaxing": "PbSe, PbSe at 3.1 Å", "on_the_relaxed_bare_face": "each element's outermost atom lies at a depth of 0.0 Å for Se and 0.0 Å for Pb", "hse06_gap_eV": 0.15, "r2scan_rvv10_gap_without_spin_orbit_coupling_eV": 0.57, "spin_orbit_coupling_included": true, "bare_ionisation_energy_eV": 4.46, "bare_electron_affinity_eV": 4.3}, "film": {"formula": "LaCd", "space_group": "Pm-3m", "lattice_lengths_A": [3.905, 3.905, 3.905], "face": "(100)", "cells_in_the_ending": 1, "outer_planes_before_relaxing": "La, Cd at 2.0 Å", "on_the_relaxed_bare_face": "each element's outermost atom lies at a depth of 0.0 Å for La and 1.7 Å for Cd", "note": "The lattice lengths are the unstrained crystal's, and the bare levels the strained film's.", "bare_work_function_eV": 2.87}, "fit": "5 cells of LaCd(100) on 4 of PbSe(100), with [02-1] along [011], in 75.5 Å² and 94 atoms; the film is strained by −0.5% and −0.5% in the plane and +0.9% along its normal", "values": {"electron_barrier_eV": null, "hole_barrier_eV": null, "work_of_separation_J_per_m2": 1.68, "shortest_distance_across_A": 2.86, "interface_dipole_eV": null}, "standard_errors": {"electron_barrier_eV": null, "hole_barrier_eV": null, "interface_dipole_eV": null}, "definitions": {"electron_barrier_eV": "The substrate's conduction edge less the Fermi level.", "hole_barrier_eV": "The Fermi level less the substrate's valence edge.", "work_of_separation_J_per_m2": "The energy to part the interface into two relaxed slabs, with the film still strained.", "shortest_distance_across_A": "The shortest distance between an atom of the substrate and one of the film.", "interface_dipole_eV": "How far joining raises the film's levels against the substrate's, from where a common vacuum level puts them.", "standard_errors": "Rough allowances for tied endings, a field in a slab, charge in r²SCAN's bands or a semimetal's gap on the k-mesh. They aren't statistical, and leave out the method's own error."}, "search": ["the learned potential PET-MAD, with D3's dispersion, relaxed 32 placings of 2 pairs of endings, and has a work of separation of 1.63 J/m² for this one", "PbSe ends, before relaxing and in one cell of its face, in PbSe, PbSe at 3.1 Å", "LaCd ends, before relaxing and in one cell of its face, in La, Cd at 2.0 Å"], "other_endings": null, "bonding": "shortest distance across 2.86 Å (La–Se, the film's atom first); contacts within 1.17 times their covalent radii and 0.7 Å of both atoms' shortest: La–Se 11.9 per nm² at 2.86–3.07 Å, La–Pb 5.3 per nm² at 3.41–3.48 Å", "structure": {"cell_A": [[8.69, 0.0, 0.0], [0.0, 8.69, 0.0], [0.0, 0.0, 48.0]], "symbols": "Pb Se Pb Se Pb Se Pb Se Pb Se Pb Se Pb Se Pb Se Pb Se Pb Se Pb Se Pb Se Pb Se Pb Se Pb Se Pb Se Pb Se Pb Se Pb Se Pb Se Pb Se Pb Se Pb Se Pb Se Pb Se Pb Se Pb Se Pb Se Pb Se Pb Se Pb Se Pb Se Cd La Cd La Cd La Cd La Cd La Cd La Cd La Cd La Cd La Cd La Cd La Cd La Cd La Cd La Cd La", "substrate_atoms": 64, "positions_from_the_learned_potential_A": [[2.17, 2.17, 6.93], [8.69, 8.68, 6.91], [8.69, 8.69, 9.81], [2.17, 2.17, 9.82], [2.17, 2.17, 13.02], [0.0, 0.0, 13.02], [0.0, 0.0, 16.09], [2.17, 2.17, 16.09], [2.17, 2.17, 19.16], [0.0, 0.0, 19.16], [0.0, 0.0, 22.24], [2.17, 2.17, 22.24], [2.3, 2.19, 25.31], [8.6, 0.0, 25.09], [7.74, 6.55, 28.58], [1.14, 8.68, 28.32], [2.17, 6.52, 6.93], [8.69, 4.34, 6.91], [8.69, 4.34, 9.81], [2.17, 6.51, 9.82], [2.17, 6.52, 13.02], [0.0, 4.35, 13.02], [0.0, 4.35, 16.09], [2.17, 6.52, 16.09], [2.17, 6.52, 19.16], [0.0, 4.35, 19.16], [0.0, 4.35, 22.24], [2.17, 6.52, 22.24], [2.33, 6.53, 25.31], [8.64, 4.33, 25.18], [7.61, 2.03, 28.57], [1.16, 4.41, 28.98], [6.51, 2.17, 6.93], [4.34, 8.68, 6.91], [4.34, 8.69, 9.81], [6.51, 2.17, 9.82], [6.52, 2.17, 13.02], [4.35, 0.0, 13.02], [4.35, 0.0, 16.09], [6.52, 2.17, 16.09], [6.52, 2.17, 19.16], [4.35, 0.0, 19.16], [4.35, 0.0, 22.24], [6.52, 2.17, 22.24], [6.64, 2.17, 25.33], [4.3, 0.01, 25.19], [3.27, 6.68, 28.58], [5.52, 8.68, 28.99], [6.51, 6.52, 6.93], [4.34, 4.34, 6.91], [4.34, 4.34, 9.81], [6.51, 6.51, 9.82], [6.52, 6.52, 13.02], [4.35, 4.35, 13.02], [4.35, 4.35, 16.09], [6.52, 6.52, 16.09], [6.52, 6.52, 19.16], [4.35, 4.35, 19.16], [4.35, 4.35, 22.24], [6.52, 6.52, 22.24], [6.66, 6.51, 25.33], [4.29, 4.35, 25.24], [3.07, 2.19, 28.59], [5.5, 4.32, 29.69], [1.95, 2.58, 41.09], [2.82, 5.18, 39.25], [1.95, 2.59, 37.27], [2.77, 5.18, 35.28], [1.93, 2.35, 33.31], [2.89, 4.78, 31.42], [3.69, 7.79, 41.09], [4.55, 1.71, 39.25], [3.69, 7.8, 37.27], [4.56, 1.65, 35.27], [3.45, 7.84, 33.33], [4.99, 1.74, 31.37], [7.16, 0.84, 41.09], [8.03, 3.45, 39.25], [7.16, 0.85, 37.27], [8.1, 3.46, 35.28], [7.38, 0.83, 33.35], [8.08, 3.89, 31.37], [0.21, 6.05, 41.09], [1.08, 8.66, 39.25], [0.21, 6.06, 37.27], [1.08, 8.67, 35.46], [0.25, 6.27, 33.37], [1.04, 8.64, 31.21], [5.43, 4.32, 41.09], [6.29, 6.92, 39.25], [5.43, 4.33, 37.27], [6.27, 6.98, 35.27], [5.46, 4.31, 33.64], [5.88, 6.9, 31.41]], "relaxed_positions_A": [[2.17, 2.17, 6.93], [8.69, 8.68, 6.91], [8.69, 8.69, 9.81], [2.17, 2.17, 9.82], [2.17, 2.17, 13.02], [0.0, 0.0, 13.02], [0.0, 0.0, 16.09], [2.17, 2.17, 16.09], [2.17, 2.17, 19.16], [0.0, 0.0, 19.16], [0.0, 0.0, 22.24], [2.17, 2.17, 22.24], [2.19, 2.17, 25.18], [8.6, -0.01, 25.12], [8.49, 6.54, 28.29], [1.8, 8.71, 28.14], [2.17, 6.52, 6.93], [8.69, 4.34, 6.91], [8.69, 4.34, 9.81], [2.17, 6.51, 9.82], [2.17, 6.52, 13.02], [0.0, 4.35, 13.02], [0.0, 4.35, 16.09], [2.17, 6.52, 16.09], [2.17, 6.52, 19.16], [0.0, 4.35, 19.16], [0.0, 4.35, 22.24], [2.17, 6.52, 22.24], [2.19, 6.5, 25.17], [8.65, 4.34, 25.18], [8.22, 1.97, 28.24], [1.86, 4.46, 28.71], [6.51, 2.17, 6.93], [4.34, 8.68, 6.91], [4.34, 8.69, 9.81], [6.51, 2.17, 9.82], [6.52, 2.17, 13.02], [4.35, 0.0, 13.02], [4.35, 0.0, 16.09], [6.52, 2.17, 16.09], [6.52, 2.17, 19.16], [4.35, 0.0, 19.16], [4.35, 0.0, 22.24], [6.52, 2.17, 22.24], [6.53, 2.15, 25.19], [4.33, 0.01, 25.18], [4.05, 6.81, 28.28], [6.25, 8.63, 28.78], [6.51, 6.52, 6.93], [4.34, 4.34, 6.91], [4.34, 4.34, 9.81], [6.51, 6.51, 9.82], [6.52, 6.52, 13.02], [4.35, 4.35, 13.02], [4.35, 4.35, 16.09], [6.52, 6.52, 16.09], [6.52, 6.52, 19.16], [4.35, 4.35, 19.16], [4.35, 4.35, 22.24], [6.52, 6.52, 22.24], [6.57, 6.52, 25.2], [4.29, 4.34, 25.24], [3.64, 2.31, 28.29], [6.17, 4.38, 29.91], [2.62, 2.59, 40.81], [3.48, 5.19, 38.97], [2.62, 2.6, 36.99], [3.51, 5.17, 34.99], [2.66, 2.38, 33.14], [3.47, 5.02, 31.21], [4.36, 7.8, 40.81], [5.22, 1.72, 38.97], [4.36, 7.81, 36.99], [5.26, 1.71, 35.04], [4.17, 7.89, 33.13], [5.47, 1.65, 31.1], [7.83, 0.85, 40.81], [8.7, 3.45, 38.97], [7.83, 0.86, 36.99], [8.78, 3.51, 35.04], [8.0, 0.94, 33.18], [8.9, 3.69, 31.1], [0.88, 6.06, 40.81], [1.75, 8.67, 38.97], [0.88, 6.07, 36.99], [1.74, 8.66, 35.17], [0.88, 6.21, 33.19], [1.69, 8.67, 31.0], [6.09, 4.32, 40.81], [6.96, 6.93, 38.97], [6.1, 4.33, 36.99], [6.92, 6.97, 35.01], [6.17, 4.27, 33.27], [6.81, 7.02, 31.3]], "largest_force_eV_per_A": 0.048}, "notes_on_the_results": {"warnings": ["Spin–orbit coupling may close or invert PbSe's gap, so its edges may be out by a few tenths of an eV.", "The joined cell has rearranged, moving an atom of Se in PbSe by 2.6 Å, and another search could end elsewhere.", "The comparison with measurements had no search of the whole zone, and took every spin–orbit shift from r²SCAN, so it doesn't test how the edges of PbSe are found here."], "why_null": "Values of electron_barrier_eV, hole_barrier_eV, interface_dipole_eV and other_endings that aren't known to be sound are left out."}, "run_times": ["structure search with the learned potential PET-MAD and D3 (94 atoms): 116 s on 16 vCPUs (AMD EPYC).", "r²SCAN+rVV10 potentials and edges of a bulk crystal in our DFT code (2 atoms): 4 s on 16 vCPUs (AMD EPYC).", "HSE06 band edges of a bulk crystal in our DFT code (2 atoms): 6 s on 16 vCPUs (AMD EPYC).", "r²SCAN+rVV10 relaxation of a slab in our DFT code, 3 runs (64 to 94 atoms): 78 to 595 s each on 16 vCPUs (AMD EPYC, Intel Xeon).", "r²SCAN+rVV10 single point of a slab in our DFT code, 2 runs (64 to 94 atoms): 47 to 306 s each on 16 vCPUs (AMD EPYC).", "r²SCAN+rVV10 relaxation of a slab in our DFT code, 2 runs (30 atoms): 85 to 183 s each on 16 vCPUs (AMD EPYC, Intel Xeon).", "r²SCAN+rVV10 single point of a slab in our DFT code, 3 runs (30 to 94 atoms): 78 to 871 s each on 16 vCPUs (AMD EPYC).", "HSE06 band edges of PbSe, at listed points and over the zone, in our DFT code (2 atoms): 9 s on 16 vCPUs (Intel Xeon).", "HSE06 band edges of PbSe over the zone, without and with spin–orbit coupling, each started from r²SCAN, in our DFT code (2 atoms): 41 s on 16 vCPUs (Intel Xeon)."]}